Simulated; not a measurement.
{"material": "amorphous Al₅₃Si₃₅Sr₁₂ oxynitride with 15% N", "family": "silicate, aluminate and oxynitride glasses", "design": {"Al": 53, "Mg": 0, "Sr": 12, "La": 0, "Y": 0, "Sc": 0, "Ta": 0, "Ti": 0, "nitrogen": 15}, "nominal_atomic_percent": {"Al": 21.18, "Si": 13.99, "Sr": 4.8, "O": 51.03, "N": 9.01}, "method": "One small cell of this glass, which a learned potential quenched from the melt. r²SCAN in the DFT code relaxed the atoms without spin, in a cell whose volume the potential had set, and HSE06 was run on the result. A gap lies between a cell's highest filled and lowest empty levels at Γ, so tail and defect states count. The formation energy is from the elements' crystals and O₂ and N₂ molecules, with no correction. The quench is many orders of magnitude faster than any real melt's, and the glass has no hydrogen or pores, so a deposited film may be denser or lighter. This composition may crystallise, unmix or lose nitrogen when it is really melted.", "check_against_measurements": "None of these values has been checked against measurements.", "atoms_in_the_cell": {"Al": 17, "N": 7, "O": 41, "Si": 11, "Sr": 4}, "shows_crystalline_order": false, "formation_energy_ev_per_atom": -2.81, "r2scan_gap_ev": 3.433, "hse06_gap_ev": 4.335, "relaxation": {"converged": true, "steps": 16, "energy_change_ev": -0.192, "largest_force_left_ev_per_angstrom": 0.043}, "structure_from_the_learned_potential": {"cubic_cell_side_angstrom": 10.113, "positions_angstrom": {"Al": [[7.106, 1.403, 7.528], [5.215, 8.519, 4.309], [2.495, 1.108, 7.757], [6.912, 5.707, 2.438], [9.194, 3.604, 7.292], [4.843, 0.499, 9.797], [3.096, 2.981, 3.479], [7.529, 2.668, 4.652], [1.136, 6.261, 2.654], [7.388, 5.564, 9.672], [6.602, 8.553, 8.38], [0.213, 1.868, 3.341], [1.883, 6.884, 8.168], [2.718, 0.494, 4.685], [7.993, 0.014, 3.597], [6.198, 2.807, 0.135], [8.769, 5.229, 4.556]], "N": [[1.2, 3.131, 9.687], [3.791, 9.943, 8.235], [9.342, 8.91, 4.283], [8.433, 6.73, 6.038], [7.689, 4.06, 3.323], [10.08, 3.125, 2.02], [5.226, 9.271, 2.577]], "O": [[3.057, 2.765, 7.795], [6.636, 1.3, 3.508], [1.323, 0.095, 8.84], [7.789, 6.634, 3.643], [8.684, 2.076, 7.949], [8.505, 3.893, 5.713], [5.304, 7.918, 7.412], [2.743, 3.48, 1.858], [0.76, 3.941, 7.142], [8.896, 1.497, 4.333], [0.226, 5.535, 3.918], [5.974, 4.483, 9.663], [5.898, 1.723, 8.866], [6.505, 2.27, 6.111], [2.656, 7.807, 6.91], [7.771, 2.668, 0.838], [1.223, 5.399, 1.106], [7.527, 9.809, 7.638], [2.464, 7.788, 9.592], [4.885, 6.821, 4.63], [4.184, 9.458, 5.46], [5.209, 5.239, 2.547], [7.769, 9.46, 1.903], [2.882, 6.288, 2.987], [5.289, 1.619, 1.192], [2.616, 5.284, 8.416], [3.818, 4.255, 4.512], [3.333, 0.047, 0.56], [8.523, 5.001, 8.282], [0.149, 7.138, 8.023], [8.172, 5.185, 1.097], [0.19, 0.369, 2.39], [0.625, 7.836, 2.142], [6.924, 8.873, 4.73], [6.013, 9.216, 9.991], [1.752, 2.068, 4.116], [6.463, 7.072, 1.221], [1.925, 0.66, 6.232], [4.027, 1.424, 3.614], [1.934, 9.297, 3.906], [7.647, 7.14, 8.745]], "Si": [[1.847, 3.802, 8.318], [8.502, 3.711, 1.877], [8.186, 7.78, 4.744], [3.979, 8.742, 6.968], [6.41, 8.692, 1.452], [1.287, 3.772, 1.109], [5.283, 0.872, 2.696], [4.168, 5.684, 3.733], [8.815, 6.533, 7.641], [0.536, 9.054, 3.162], [2.613, 9.381, 9.484]], "Sr": [[4.888, 4.033, 6.846], [9.672, 1.194, 0.117], [9.972, 9.623, 6.703], [3.725, 5.825, 0.621]]}}, "structure_relaxed_by_dft": {"cubic_cell_side_angstrom": 10.113, "positions_angstrom": {"Al": [[7.1, 1.434, 7.524], [5.176, 8.5, 4.307], [2.486, 1.112, 7.788], [6.907, 5.697, 2.474], [9.191, 3.647, 7.282], [4.83, 0.513, 9.798], [3.042, 3.0, 3.497], [7.527, 2.671, 4.636], [1.147, 6.266, 2.575], [7.42, 5.549, 9.68], [6.586, 8.562, 8.386], [0.204, 1.847, 3.284], [1.933, 6.849, 8.279], [2.698, 0.508, 4.668], [7.95, 0.025, 3.581], [6.198, 2.822, 0.128], [8.816, 5.167, 4.457]], "N": [[1.234, 3.081, 9.67], [3.808, 9.946, 8.253], [9.276, 8.888, 4.158], [8.558, 6.956, 6.141], [7.686, 4.036, 3.294], [10.084, 3.135, 1.998], [5.177, 9.284, 2.594]], "O": [[3.062, 2.771, 7.777], [6.589, 1.313, 3.526], [1.333, 0.049, 8.825], [7.731, 6.55, 3.783], [8.597, 2.202, 8.01], [8.526, 3.931, 5.687], [5.273, 7.88, 7.449], [2.736, 3.489, 1.873], [0.762, 3.995, 7.159], [8.874, 1.506, 4.258], [0.242, 5.573, 3.855], [5.973, 4.509, 9.66], [5.856, 1.756, 8.87], [6.497, 2.307, 6.101], [2.617, 7.826, 6.968], [7.77, 2.68, 0.808], [1.247, 5.384, 1.038], [7.448, 9.848, 7.665], [2.545, 7.79, 9.653], [4.859, 6.799, 4.629], [4.16, 9.418, 5.472], [5.213, 5.195, 2.572], [7.716, 9.523, 1.874], [2.89, 6.28, 2.948], [5.281, 1.634, 1.199], [2.683, 5.259, 8.439], [3.782, 4.265, 4.531], [3.309, 0.111, 0.569], [8.508, 5.046, 8.264], [0.206, 7.062, 8.153], [8.172, 5.206, 1.124], [0.257, 0.368, 2.312], [0.689, 7.858, 2.076], [6.877, 8.87, 4.707], [5.963, 9.194, 10.005], [1.715, 2.054, 4.115], [6.442, 7.094, 1.322], [1.994, 0.678, 6.244], [3.994, 1.438, 3.623], [1.801, 9.272, 4.055], [7.653, 7.171, 8.824]], "Si": [[1.861, 3.802, 8.319], [8.504, 3.701, 1.854], [8.145, 7.8, 4.766], [3.974, 8.746, 6.994], [6.374, 8.716, 1.472], [1.297, 3.754, 1.079], [5.251, 0.885, 2.705], [4.149, 5.667, 3.722], [8.836, 6.598, 7.71], [0.503, 9.058, 3.094], [2.628, 9.392, 9.507]], "Sr": [[4.889, 4.044, 6.848], [9.635, 1.176, 0.013], [0.393, 9.043, 6.39], [3.784, 5.83, 0.65]]}}, "run_times": ["a learned potential's quench at 7 K/ps in LAMMPS, 4 melts to a run, 4 runs (398 to 403 atoms): 3,564 to 5,269 s each on 4 vCPUs (AMD EPYC).", "a learned potential's quench of 6 small cells in LAMMPS (80 atoms): 328 s on 4 vCPUs (AMD EPYC).", "r²SCAN relaxation, 6 runs (80 to 83 atoms): 23 to 142 s each on 16 vCPUs (AMD EPYC, Intel Xeon).", "r²SCAN single point, 6 runs (80 to 83 atoms): 6 to 9 s each on 16 vCPUs (AMD EPYC, Intel Xeon).", "HSE06 single point, 6 runs (80 to 83 atoms): 17 to 43 s each on 16 vCPUs (AMD EPYC, Intel Xeon)."]}